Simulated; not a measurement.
{"formula": "La2SnO2Se3", "space_group": "Pnma", "property": "orbital make-up of the electronic states", "method": {"name": "r²SCAN, with Löwdin's projections of the states", "program": "our DFT code", "known_error": "In our tests on 61 crystals, our DFT code and VASP agreed within 0.05 eV on a centre and 1 point on a share nine times in ten, but another choice of orbitals often changes a share by 10 to 60% of itself, and typically moves a centre by 0.1 eV, or by 0.3 for an early metal's d and 0.7 for a metal's p."}, "notes": ["Our DFT code projects the states on free atoms' orbitals, made orthogonal by Löwdin's method, and our own script averages over energy, so counts and shares are approximate.", "A shell's centre is the mean energy of the middle 80% of its filled states, over all its element's atoms, and its marks are the means around their 10% and 90% points. Its count includes its share of the bonds, so a formally empty shell has one too.", "What a shell has below the lowest energy that is counted, as in the 2s bands of N, O and F, is left out, so its count can be short.", "Energies are from the valence-band top, and states are counted down to −12 eV, or −17 for Sn 5s. A shell may have gaps between its marks, so its centre is a mean and needn't be a level. Weight in a distant band can pull a mark far out, and the centre too.", "The shares of the highest filled and the lowest empty state are means over any states that are degenerate with them. Those within 0.3 eV can differ, since a flatter band nearby can outweigh that state.", "The rest of the states lies in shells that aren't named, such as most elements' outer s, or in no orbital, as between the atoms. Most metals' empty p shells aren't projected on, so their neighbours' counts and shares take in part of that weight.", "The d shell of La is wide enough to take in part of the neighbours' states, so its weight in the filled states can be too high.", "The f shell of La is empty in the free atom, so its count is mixed in from other states, and its weight in the filled states depends much on the projection.", "r²SCAN puts the empty f levels of La too low, so their share of the lowest empty states can be too high.", "These states are calculated without spin–orbit coupling, which would split Se 4p and Sn 5p.", "The remaining notes are on the crystal's structure and ground state.", "The gap in r²SCAN is typically 20 to 30% too narrow, by our tests.", "With spin–orbit coupling a gap in r²SCAN is usually too narrow, so it needn't be nearer the real one than the gap without."], "caution": "The crystal's structure or ground state is in some doubt; see the notes after the results.", "values": {"filled_shells": {"La 5d": {"electrons_per_atom": 1.2, "centre_eV": -2.58, "lower_mark_eV": -3.8, "upper_mark_eV": -1.1}, "La 4f": {"electrons_per_atom": 0.2, "centre_eV": -1.77, "lower_mark_eV": -3.0, "upper_mark_eV": -0.5}, "Sn 5s": {"electrons_per_atom": 1.3, "centre_eV": -7.9, "lower_mark_eV": -13.3, "upper_mark_eV": -5.2}, "Sn 5p": {"electrons_per_atom": 1.6, "centre_eV": -3.27, "lower_mark_eV": -7.1, "upper_mark_eV": -1.7}, "O 2p": {"electrons_per_atom": 4.7, "centre_eV": -2.32, "lower_mark_eV": -3.2, "upper_mark_eV": -1.3}, "Se 4p": {"electrons_per_atom": 4.5, "centre_eV": -1.81, "lower_mark_eV": -4.4, "upper_mark_eV": -0.4}}, "shares_within_0.3_eV_of_the_valence_band_top_percent": {"Se 4p": 85, "O 2p": 9, "La 5d": 3, "La 4f": 2, "the rest": 2}, "shares_within_0.3_eV_of_the_conduction_band_bottom_percent": {"Se 4p": 48, "Sn 5s": 26, "La 5d": 6, "Sn 5p": 5, "O 2p": 4, "La 4f": 3, "the rest": 10}, "shares_of_the_highest_filled_state_percent": {"Se 4p": 82, "O 2p": 15, "La 5d": 1, "the rest": 2}, "shares_of_the_lowest_empty_state_percent": {"Se 4p": 48, "Sn 5s": 28, "La 5d": 4, "Sn 5p": 3, "La 4f": 3, "the rest": 15}}, "structure": {"cell": {"a": 6.013, "b": 19.98, "c": 5.984}, "sites": [["La", "8d", 0.2474, 0.0591, 0.0029], ["Sn", "4c", 0.3512, 0.25, 0.4269], ["O", "8d", 0.0009, 0.0006, 0.7486], ["Se", "4c", 0.2701, 0.25, 0.0023], ["Se", "8d", 0.2434, 0.1315, 0.5099]], "relaxed_in": "r²SCAN", "starting_structure": "a guess, made by putting other elements into another crystal's structure, and relaxing or resizing it with learned potentials"}, "ground_state": {"method": "r²SCAN", "program": "our DFT code", "energy_above_hull_meV_per_atom": 0, "magnetic_order": "none"}, "notes_on_the_results": {"notes": ["The remaining notes are on the crystal's structure and ground state.", "The ground state's band edges weren't searched for again with spin–orbit coupling, so its gap with that may be too wide."]}, "run_times": {"this_property": ["Our DFT code, r²SCAN single point with density of states (32 atoms, 60 k-points, 270-point k-mesh for the density of states): 1.9 min on 16 vCPUs (AMD EPYC)."]}}